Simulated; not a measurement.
{"formula": "FeTa4Se8", "space_group": "P6_3/mmc", "property": "magnetic ground state among collinear orders", "method": {"name": "r²SCAN", "program": "dft", "known_error": "On metals of V to Ni other than oxides and halides in our tests, it told rightly whether a magnet has a net moment or is an antiferromagnet in 82 of 96, made strong magnets' net moments 14% too large on average, and gave moments to 13 of 22 that have no magnetic order. Its competing phases and elements may have used any of our builds. Put on one zero, their energies agreed within 0.13 meV per atom in nine of ten, but about one magnetic run in fifty ended in another state."}, "notes": ["The moments are spins alone, and a site's is that within a sphere whose radius is about 0.4 of its atom's shortest bond.", "A label such as Ta1 counts that element's sites, in the structure's order.", "The values with spin–orbit coupling rest on a further run, with no atom moved and the spins started along c. All the others leave it out.", "The polarisation is averaged over about 0.1 eV.", "Moments that are too large can reverse the polarisation's sign, as they do in iron.", "In our tests r²SCAN made most magnetic metals' net moments too large, a few by over half. A weak moment can be several times too large, and even a large one may not be real.", "Without a U, r²SCAN can turn an insulating sulfide or selenide with moments into a metal, as r²SCAN did GaV₄S₈ in our tests, though most such metals had no gap in HSE06 either."], "caution": "Some of these results are doubtful; see the notes after them.", "structure": {"cell": {"a": 6.943, "c": 12.919}, "sites": [["Fe", "2a", 0, 0, 0], ["Ta", "2b", 0, 0, 0.25], ["Ta", "6h", 0.4906, 0.9812, 0.25], ["Se", "4f", "1/3", "2/3", 0.116], ["Se", "12k", 0.1685, 0.337, 0.6233]], "relaxed_in": "r²SCAN", "starting_structure": "a guess, made by putting other elements into another crystal's structure, and relaxing or resizing it with learned potentials"}, "values": {"magnetic_order": "ferromagnetic", "kind_of_order_is_decided_in_this_method": false, "net_moment_μB_per_formula_unit": 3.3, "magnetisation_T": 0.14, "site_moments_μB": {"Fe": 3.23, "Ta1": -0.03, "Ta2": -0.03, "Se2": 0.03}, "spin_polarisation_at_fermi_level_percent": 1, "with_spin_orbit": {"sizes_of_spin_moments_μB": {"Fe": 3.22}, "net_spin_moment_μB_per_formula_unit": 3.18}, "without_it_on_the_same_k_points": {"sizes_of_spin_moments_μB": {"Fe": 3.23}, "net_spin_moment_μB_per_formula_unit": 3.31}, "list_of_orders_from_another_structure_or_filling": [{"order": "parallel spins", "energy_meV_per_magnetic_atom": 0}, {"order": "spins opposed in all of the Fe–Fe pairs at 6.46 Å and none at 6.94 Å", "energy_meV_per_magnetic_atom": 0.3}, {"order": "spins opposed in none of the Fe–Fe pairs at 6.46 Å and 2/3 at 6.94 Å", "energy_meV_per_magnetic_atom": 21}, {"order": "spins opposed in all of the Fe–Fe pairs at 6.46 Å and 2/3 at 6.94 Å", "energy_meV_per_magnetic_atom": 27}]}, "ground_state": {"method": "r²SCAN", "program": "dft", "energy_above_hull_meV_per_atom": 0}, "notes_on_the_results": {"notes": ["By their coarse meshes of k-points, the list's energies can be several meV off.", "The runs in the list of orders had another structure, spin state or filling of the orbitals than the ground state, so their energies don't measure the coupling of its spins.", "The magnetic order is undecided, since the lowest states are too close to rank with confidence. One of them has opposed spins and no net moment, and the values are for another.", "This is the lowest state found from 15 collinear starts. The list's distances and energies, per Fe, are from rougher runs with fewer k-points, on one structure close to the final one. With the two compared states relaxed and with the full k-points, the best other state lies 1.0 meV per Fe higher. The list leaves out further states, from +37 up.", "Parallel spins gain 160 meV per Fe on leaving the crystal's symmetry, under which the electrons share a degenerate level's orbitals equally. That comes from filling some of those orbitals rather than others, together with the distortion, and mostly from the filling if the atoms hardly move.", "A distortion to a lower symmetry shifts atoms by up to 0.02 Å, which is averaged out in the structure that is given."]}}